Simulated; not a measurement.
{"solid": "NbZn3", "about": "A crystal that was tested as a rival to conductors in their atomic layer deposition. It may be unstable, or no solid at these temperatures. It was relaxed from a database's structure, with no shaking. No other forms were searched, so this needn't be the lowest or the usual one.", "method": "Plane-wave PAW DFT, with no Hubbard U or spin–orbit coupling. rev-vdW-DF2 made the structures, and the other functionals are single points on those. Each energy had a search for lower electronic states, and is extrapolated to no smearing. optB88-vdW is close kin to rev-vdW-DF2, so their agreement shows little, and RPBE has no dispersion, which leaves layered and molecular crystals strained or unbound. Every functional's thermal terms come from rev-vdW-DF2's harmonic phonons (by phonopy), at a fixed volume, with no electronic, magnetic or configurational entropy. Melting, sublimation and other changes of phase are ignored.", "lab_check": "This sort of solid hasn't been checked against measurements here.", "formation_in_eV_an_atom": {"from": "solid Nb and solid Zn", "static_energy": {"rev-vdW-DF2": -0.166, "r²SCAN+rVV10": -0.21, "optB88-vdW": -0.164, "RPBE": -0.146}, "agreement_on_that": "The methods agree on the sign, and range over 0.06 eV an atom, or 37% of their mean.", "enthalpy_at_298_K": {"rev-vdW-DF2": -0.165, "r²SCAN+rVV10": -0.208, "optB88-vdW": -0.162, "RPBE": -0.145}, "free_energy_at_200_°C": {"rev-vdW-DF2": -0.125, "r²SCAN+rVV10": -0.168, "optB88-vdW": -0.123, "RPBE": -0.105}, "free_energy_at_300_°C": {"rev-vdW-DF2": -0.117, "r²SCAN+rVV10": -0.16, "optB88-vdW": -0.114, "RPBE": -0.097}, "free_energy_at_400_°C": {"rev-vdW-DF2": -0.108, "r²SCAN+rVV10": -0.151, "optB88-vdW": -0.106, "RPBE": -0.088}}, "in_rev-vdW-DF2": {"space_group": "Pm-3m (221)", "volume_in_Å³_an_atom": 15.03, "shortest_distances_in_Å": {"Nb–Zn": 2.77, "Zn–Zn": 2.77}, "structure": {"cell": {"a_Å": 3.918, "b_Å": 3.918, "c_Å": 3.918, "alpha": 90.0, "beta": 90.0, "gamma": 90.0}, "fractional_positions": "Nb 0.0000 0.0000 0.0000; Zn 0.5000 0.0000 0.5000; Zn 0.0000 0.5000 0.5000; Zn 0.5000 0.5000 0.0000"}, "phonons": {"atoms_in_the_supercell": 36, "highest_in_cm⁻¹_with_no_LO–TO_splitting": 257, "zero_point_energy_in_eV_an_atom": 0.03, "entropy_at_298_K_in_J/K_a_mole_of_formula_units": 132.9}}, "run_times": ["rev-vdW-DF2 relaxation of a crystal (4 atoms): 5 s on 16 vCPUs (AMD EPYC).", "rev-vdW-DF2 single point, with a search for lower electronic states (4 atoms): 11 s on 16 vCPUs (AMD EPYC).", "r²SCAN+rVV10 single point, with a search for lower electronic states (4 atoms): 13 s on 16 vCPUs (AMD EPYC).", "optB88-vdW single point, with a search for lower electronic states (4 atoms): 8 s on 16 vCPUs (AMD EPYC).", "RPBE single point, with a search for lower electronic states (4 atoms): 12 s on 16 vCPUs (AMD EPYC).", "rev-vdW-DF2 forces for phonopy's finite displacements, in the DFT code (36 atoms): 44 s on 16 vCPUs (AMD EPYC)."]}